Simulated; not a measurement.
{"reaction": "MoF5 + H2O2 → Mo(OOH)F4 + HF", "what": "Protolysis in the gas: the OOH of H2O2 takes the place of F on Mo, and that leaves with its H.", "about": "One reaction of two uncharged molecules in the gas. The first is a precursor for atomic layer or chemical vapour deposition, a fragment of one or the product of its earlier exchanges, and the other a co-reactant, etchant, by-product or radical that it may meet. Such reactions run where doses overlap, and are only analogues of those on a surface. The reaction was listed by rule, so the same pair may react faster in another way, and its molecules may never have been made. Each is taken as a monomer, though some, such as BH3 and many of Al's, dimerise. Formulas show which atoms are joined, and no multiple bonds.", "method": {"program": "PySCF 2.15.1, in Gaussian basis sets with density fitting. Elements beyond Kr have scalar-relativistic core potentials, and lighter ones no relativity.", "search": "The learned potential OrbMol-v2 searched each molecule's shapes, conformers and spins. It sought the path from random guesses with the bonds half made, and by drawing the free molecules together, and followed each saddle down on both sides. Isomers of one complex are taken to interconvert freely.", "structures": "The lowest few forms of each molecule and the lowest path's saddles were relaxed in ωB97X-D3(BJ), in def2-TZVP with def2-SVP on C and H. So were that path's intermediates, and the reactants' complex and the deepest one where the potential binds them by over 34 kJ/mol, in one whole spin. That functional also gave the harmonic vibrations (by finite differences), the dipoles, the Mayer bond orders and the Hirshfeld charges, whose free atoms are spherical, spin-restricted Hartree–Fock ones.", "energies": "Single points on those structures in def2-TZVPD, with no counterpoise correction. ωB97M-V is the main method, and each molecule has the spin that is lowest in it. Open shells are unrestricted, and so is a singlet saddle, pair's complex or molecule with a partly filled d shell, where ωB97X-D3(BJ) finds that lower. Those states were tested for stability only in that functional, from which the others start. The d⁰ molecules of Cr, Ru and Os were tested too, unless a doubt says otherwise, but are taken as open shells only where all four functionals prefer that by 8 kJ/mol or more, since exact exchange favours it. Other singlet molecules are restricted and untested. r²SCAN has no exact exchange, and usually puts barriers too low. Spin–orbit coupling is left out, but for the levels of free O, OH and halogen atoms, which are from separate first-order PBE0 runs in our DFT code.", "CCSD(T)": "On restricted Hartree–Fock orbitals with a frozen core, in def2-TZVPP, plus MP2's change on going to def2-QZVPP. It isn't extrapolated to a complete basis. Transition metals' outer s and p shells, and the d shells of Ga to Br and In to I, are correlated in these valence bases with no counterpoise correction, which overbinds their saddles and complexes (by up to 26 kJ/mol, or 39%, in a few tests in MP2).", "thermal_terms": "Ideal gases at 1 bar, of rigid rotors with unscaled harmonic vibrations, each in one conformer. The entropy of modes under about 100 cm⁻¹ is damped by Grimme's formula. All the methods share these terms.", "rates": "Transition-state theory from the free reactants over each saddle, with Eckart's tunnelling. That is in series with their meeting, as hard spheres 5 Å across, and with the products' parting, by detailed balance with such a meeting (or for a single product, with its falling apart at kT/h). They're forward rates, in the limit of high pressure, with any complex in a steady state. An error of 10 kJ/mol changes one eightfold at 300 °C. The shared entropies' error can be tenfold too, and isn't in the spread."}, "known_errors": ["Against measurements on small molecules, ωB97M-V missed three of our five marks. Its reaction enthalpies are off by 7 kJ/mol on average (8%) in 27 cases with no transition metal, which passed, and by 20 (24%) in 14 with one, which missed. Its 16 rates of abstraction are off threefold on average, which passed. Its 12 other rates are off twentyfold, and their changes between like cases by 106%, which missed. The worst are its only two of transition metals: Ti(NMe2)4 with NH3 is ten million times too slow, for no known reason, and Fe(CO)4 with H2, which changes spin, 20,000 times too fast. Its 20 activation energies are off by 7 kJ/mol (42%), which missed. In that order CCSD(T), which lacks that Ti case, is off by 6%, 16%, elevenfold, eightfold and 21%. Four more cases have no calculated rate. Nearly all the rates are of silanes and germanes, and none is of Mo, W, Ru, Rh or Ir, nor of an exchange between centres, a silylation, an addition to an oxo or a transfer of O.", "In 47 random cases with a rate, most of them small, a separate search from other random starts gave one over ten times higher in 1 (2%), by 300,000 times, and over ten times lower in 2.", "DFT refines only the potential's lowest saddle for a stage, unless that fails. "], "molecules": {"MoF5": {"spin": "doublet", "reacting_bonds": ["Mo–F 1.81 Å, order 0.96"], "charges_e": ["Mo +1.08"], "dipole_D": 0.73, "symmetry_number": 2}, "H2O2": {"spin": "singlet", "reacting_bonds": ["H–O 0.97 Å, order 0.98"], "dipole_D": 1.85, "symmetry_number": 2}, "Mo(OOH)F4": {"spin": "doublet", "reacting_bonds": ["Mo–O 1.92 Å, order 0.86; summed over that group's 2 donor atoms, 1.29"], "charges_e": ["Mo +0.98"], "dipole_D": 2.51, "symmetry_number": 1}, "HF": {"spin": "singlet", "reacting_bonds": ["H–F 0.93 Å, order 0.97"], "dipole_D": 1.9, "symmetry_number": 1}}, "reaction_enthalpy_at_298_K_kJ_mol": {"ωB97M-V": -13.0, "PW6B95-D3(BJ)": -16.2, "PBE0-D3(BJ)": -13.8, "r²SCAN-D4": -18.7, "CCSD(T)": -27.6, "range": "14.6 kJ/mol, 82% of their mean size", "signs": "agree"}, "of_which_zero_point_kJ_mol": -2.7, "reaction_entropy_at_298_K_J_mol_K": -30.8, "ωB97M-V_reaction_free_energy_at_1_bar_kJ_mol": {"100 °C": -1.8, "200 °C": 0.6, "300 °C": 2.8, "400 °C": 4.8}, "paths": [{"whole_spin": "doublet", "tries": 240, "path": "The lowest found. A lower one may exist.", "stages": [{"saddle_between": "the reactants' complex and the products' complex, by descents in DFT", "imaginary_mode_cm-1": "726i", "enthalpy_over_the_free_reactants_at_298_K_kJ_mol": {"ωB97M-V": -4.3, "PW6B95-D3(BJ)": -2.7, "PBE0-D3(BJ)": -8.6, "r²SCAN-D4": -26.3, "CCSD(T)": -9.6, "range": "23.6 kJ/mol, 229% of their mean size", "signs": "agree"}, "of_which_zero_point_kJ_mol": -2.6, "entropy_at_298_K_J_mol_K": -176.0, "parting": ["Mo–F 2.14 Å, order 0.46", "H–O 1.26 Å, order 0.40"], "forming": ["Mo–O 2.01 Å, order 0.73; summed over that group's 2 donor atoms, 0.80", "H–F 1.12 Å, order 0.53"], "charge_on_the_first_reactants_atoms_e": -0.04, "spin_on_them": 0.98, "structure_Å": "Mo 0.00 0.00 0.00; F -1.05 1.50 -1.11; F 0.60 1.29 1.18; F -1.61 -0.12 0.81; F 1.26 -1.14 0.59; F -0.53 -1.27 -1.30; O 1.33 0.01 -2.66; H 0.65 -0.69 -2.64; O 1.01 0.80 -1.53; H -0.06 1.44 -1.65"}], "lowest_complexes_found": [{"what": "the reactants' complex", "enthalpy_over_the_free_reactants_at_298_K_kJ_mol": {"ωB97M-V": -80.6, "PW6B95-D3(BJ)": -75.0, "PBE0-D3(BJ)": -74.0, "r²SCAN-D4": -83.8, "range": "9.8 kJ/mol, 13% of their mean size", "signs": "agree"}, "entropy_at_298_K_J_mol_K": -164.8, "parting": ["Mo–F 1.91 Å, order 0.78", "H–O 0.98 Å, order 0.93"], "forming": ["Mo–O 2.26 Å, order 0.37; summed over that group's 2 donor atoms, 0.40", "H–F 1.88 Å, order 0.05"], "charge_on_the_first_reactants_atoms_e": -0.17, "spin_on_them": 0.98}]}], "rates": {"°C": [100, 200, 300, 400], "log10_rate_constant_cm3_per_molecule_and_s": {"ωB97M-V": [-15.1, -15.0, -14.9, -14.8], "PW6B95-D3(BJ)": [-15.1, -15.0, -14.9, -14.8], "PBE0-D3(BJ)": [-14.4, -14.4, -14.4, -14.4], "r²SCAN-D4": [-11.9, -12.5, -12.8, -13.0], "CCSD(T)": [-14.3, -14.3, -14.3, -14.3], "range": [3.2, 2.5, 2.1, 1.8]}, "ωB97M-V_log10_chance_per_collision": [-5.7, -5.6, -5.6, -5.5], "ωB97M-V_limited_at_300_°C_by": "a saddle", "ωB97M-V_tunnelling_factor_at_the_highest_saddle": [0.83, 0.85, 0.86, 0.88]}, "run_times": ["search over shapes, conformers and spins, with the learned potential OrbMol-v2, 4 runs (2 to 8 atoms): 12 to 21 s each on 4 vCPUs (AMD EPYC).", "ωB97X-D3(BJ) relaxations and vibrations, and single points in four functionals, in PySCF, 2 runs (6 to 8 atoms): 1,001 to 2,064 s each on 16 vCPUs (AMD EPYC).", "ωB97X-D3(BJ) relaxations and vibrations, and single points in four functionals, in PySCF, 2 runs (2 to 4 atoms): 10 to 23 s each on 4 vCPUs (AMD EPYC).", "search for a reaction's path, with the learned potential OrbMol-v2, 2 runs (10 atoms): 245 to 436 s each on 16 vCPUs (AMD EPYC).", "ωB97X-D3(BJ) saddle search and vibrations, and single points in four functionals, in PySCF (10 atoms): 3,032 s on 8 vCPUs (AMD EPYC).", "ωB97X-D3(BJ) relaxation of a complex, its vibrations, and single points in four functionals, in PySCF (10 atoms): 1,221 s on 8 vCPUs (Intel Xeon).", "CCSD(T) in a triple-zeta basis, and MP2 in that and a quadruple-zeta one, in PySCF (10 atoms): 12,464 s on 32 vCPUs (AMD EPYC).", "CCSD(T) in a triple-zeta basis, and MP2 in that and a quadruple-zeta one, in PySCF, 2 runs (6 to 8 atoms): 2,412 to 7,457 s each on 16 vCPUs (AMD EPYC).", "CCSD(T) in a triple-zeta basis, and MP2 in that and a quadruple-zeta one, in PySCF, 2 runs (2 to 4 atoms): 4 to 10 s each on 4 vCPUs (AMD EPYC)."]}